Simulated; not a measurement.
{"material": "Fm-3m LiI(100) on P6₃/mmc InGaO₃(11-20)", "family": "junctions of semiconductors and insulators", "design": {"substrate": "InGaO3", "film": "LiI", "fit": 1}, "method": "One abrupt interface between two stoichiometric slabs in vacuum, at 0 K, with the film strained to the substrate. Indices are on the axes of each space group's standard setting. Each crystal was relaxed beforehand in r²SCAN+rVV10 in VASP. The learned potential PET-MAD ranked its faces and endings, and with D3 chose the arrangement, and but for magnetic metals and some other magnets set the film's thinning and inner displacements and each slab's far face, which DFT holds as they are. r²SCAN+rVV10 in our DFT code (PAW, 480 eV, dipole correction) relaxed up to 6 Å on each side of the interface, and the same atoms of each slab alone, for up to three pairs of endings. The values are those of the pair with the highest work of separation less the cost of its two cuts, which is the potential's less what the bare slabs gain in DFT. Band edges are those of the unstrained bulk crystals in HSE06, plus any spin–orbit shift from r²SCAN in VASP, lined up by the atoms' potentials in each slab's middle, and followed to the interface along any field there.", "check_against_measurements": {"summary": "The valence offsets were compared with published measurements on 103 pairs, whatever face was measured, and the conduction offsets on 40, many of them derived from measured gaps. They were 0.91 and 0.93 eV off (root mean square). Half of the valence offsets were within 0.38 eV, but 19 missed by over 1 eV, and the worst by 3.9 eV. Sorted afterwards, those with a face that is said to be made neutral by a partly filled plane, or with a warning of a field, did no better than predicting no change, and those with a gap of over 6 eV were about 1.2 eV off. The work and the dipole are unchecked. About a fifth of the library was added after this comparison: most of its magnets, ordered alloys and semimetals, every crystal of over 24 atoms, and those with Pr, Nd or a noble gas.", "properties": {"valence offset": {"bar": "missed, with a mean error in a change of 0.92 eV, against a bar of 0.35 and 1.76 for predicting no change", "least_change_taken_as_resolved": "0.95 eV"}, "conduction offset": {"bar": "missed, with a mean error in a change of 0.70 eV, against a bar of 0.35 and 1.42 for predicting no change", "least_change_taken_as_resolved": "0.95 eV"}}}, "known_limit": "Our DFT code often warns that a k-mesh, which is shifted off Γ, lacks the crystal's symmetry. For 107 bulk crystals with that warning, the HSE06 gaps were within 0.1 eV of VASP's. Its effect on the slabs is untested.", "warnings": ["Nothing tests how far the two crystals would react in time, or whether this interface could be grown. Other faces, endings or oxygen contents can give very different values."], "caution": "Some of these results are doubtful; see the notes after them.", "substrate": {"formula": "InGaO3", "space_group": "P6_3/mmc", "lattice_lengths_A": [3.322, 3.322, 12.027], "face": "(11-20)", "cells_in_the_ending": 1, "outer_planes_before_relaxing": "In₂Ga₂O₆, In₂Ga₂O₆ at 1.7 Å", "on_the_relaxed_bare_face": "each element's outermost atom lies at a depth of 0.0 Å for O, 0.2 Å for In and 0.3 Å for Ga", "hse06_gap_eV": 3.3, "r2scan_rvv10_gap_without_spin_orbit_coupling_eV": 2.19, "spin_orbit_coupling_included": true, "bare_ionisation_energy_eV": 7.21, "bare_electron_affinity_eV": 3.91}, "film": {"formula": "LiI", "space_group": "Fm-3m", "lattice_lengths_A": [5.97, 5.97, 5.97], "face": "(100)", "cells_in_the_ending": 1, "outer_planes_before_relaxing": "LiI, LiI at 3.0 Å", "on_the_relaxed_bare_face": "each element's outermost atom lies at a depth of 0.0 Å for I and 0.3 Å for Li", "note": "The lattice lengths are the unstrained crystal's, and the bare levels the strained film's.", "hse06_gap_eV": 4.96, "r2scan_rvv10_gap_without_spin_orbit_coupling_eV": 4.96, "spin_orbit_coupling_included": true, "bare_ionisation_energy_eV": 6.12, "bare_electron_affinity_eV": 1.16}, "fit": "4 cells of LiI(100) on 1 of InGaO₃(11-20), with [001] along [1-100], in 69.2 Å² and 166 atoms; the film is strained by +0.7% and −3.6% in the plane and +1.3% along its normal", "values": {"valence_offset_eV": 1.34, "conduction_offset_eV": 3.01, "work_of_separation_J_per_m2": 1.12, "shortest_distance_across_A": 1.9, "interface_dipole_eV": 0.26, "alignment": "staggered (type II), with the lower conduction edge in InGaO₃ and the higher valence edge in LiI"}, "standard_errors": {}, "definitions": {"valence_offset_eV": "The film's valence edge less the substrate's.", "conduction_offset_eV": "The film's conduction edge less the substrate's.", "work_of_separation_J_per_m2": "The energy to part the interface into two relaxed slabs, with the film still strained.", "shortest_distance_across_A": "The shortest distance between an atom of the substrate and one of the film.", "interface_dipole_eV": "How far joining raises the film's levels against the substrate's, from where a common vacuum level puts them."}, "search": ["the learned potential PET-MAD, with D3's dispersion, relaxed 32 placings, and has a work of separation of 1.11 J/m² for this one", "InGaO₃ ends, before relaxing and in one cell of its face, in In₂Ga₂O₆, In₂Ga₂O₆ at 1.7 Å", "LiI ends, before relaxing and in one cell of its face, in LiI, LiI at 3.0 Å"], "other_endings": [], "bonding": "shortest distance across 1.90 Å (Li–O, the film's atom first); contacts within 1.17 times their covalent radii and 0.7 Å of both atoms' shortest: Li–O 8.7 per nm² at 1.90–1.98 Å, I–Ga 2.9 per nm² at 2.77 Å, I–In 2.9 per nm² at 2.82 Å", "structure": {"cell_A": [[5.753, 0.0, 0.0], [0.0, 12.027, 0.0], [0.0, 0.0, 51.2]], "symbols": "In In Ga Ga O O O O O O In In Ga Ga O O O O O O In In Ga Ga O O O O O O In In Ga Ga O O O O O O In In Ga Ga O O O O O O In In Ga Ga O O O O O O In In Ga Ga O O O O O O In In Ga Ga O O O O O O In In Ga Ga O O O O O O In In Ga Ga O O O O O O In In Ga Ga O O O O O O Li I Li I Li I Li I Li I Li I Li I Li I Li I Li I Li I Li I Li I Li I Li I Li I Li I Li I Li I Li I Li I Li I Li I Li I Li I Li I Li I Li I", "substrate_atoms": 110, "positions_from_the_learned_potential_A": [[5.73, 11.67, 7.09], [0.03, 5.65, 7.09], [4.19, 2.96, 7.16], [1.57, 8.97, 7.16], [0.24, 3.33, 6.99], [5.51, 9.35, 6.99], [4.14, 1.07, 6.93], [1.91, 10.85, 6.89], [1.61, 7.08, 6.93], [3.85, 4.84, 6.88], [2.87, 0.06, 8.51], [2.88, 6.08, 8.51], [1.09, 2.98, 8.62], [4.67, 9.0, 8.62], [2.98, 2.9, 8.63], [2.77, 8.91, 8.63], [0.97, 1.01, 8.53], [4.65, 10.97, 8.79], [4.79, 7.02, 8.53], [1.11, 4.96, 8.79], [5.74, 0.05, 10.3], [0.01, 6.07, 10.3], [3.88, 3.02, 10.31], [1.87, 9.03, 10.31], [0.05, 2.94, 10.25], [5.7, 8.95, 10.25], [3.82, 1.06, 10.3], [1.88, 10.99, 10.25], [1.93, 7.07, 10.3], [3.88, 4.97, 10.25], [2.88, 0.0, 11.93], [2.88, 6.01, 11.93], [0.96, 3.01, 11.93], [4.79, 9.02, 11.93], [2.88, 3.01, 11.93], [2.88, 9.02, 11.93], [0.96, 1.05, 11.93], [4.79, 10.98, 11.93], [4.79, 7.07, 11.93], [0.96, 4.96, 11.93], [5.75, 0.0, 13.6], [5.75, 6.01, 13.6], [3.84, 3.01, 13.6], [1.92, 9.02, 13.6], [5.75, 3.01, 13.6], [5.75, 9.02, 13.6], [3.84, 1.05, 13.6], [1.92, 10.98, 13.6], [1.92, 7.07, 13.6], [3.84, 4.96, 13.6], [2.88, 0.0, 15.26], [2.88, 6.01, 15.26], [0.96, 3.01, 15.26], [4.79, 9.02, 15.26], [2.88, 3.01, 15.26], [2.88, 9.02, 15.26], [0.96, 1.05, 15.26], [4.79, 10.98, 15.26], [4.79, 7.07, 15.26], [0.96, 4.96, 15.26], [5.75, 0.0, 16.92], [5.75, 6.01, 16.92], [3.84, 3.01, 16.92], [1.92, 9.02, 16.92], [5.75, 3.01, 16.92], [5.75, 9.02, 16.92], [3.84, 1.05, 16.92], [1.92, 10.98, 16.92], [1.92, 7.07, 16.92], [3.84, 4.96, 16.92], [2.88, 0.0, 18.58], [2.88, 6.01, 18.58], [0.96, 3.01, 18.58], [4.79, 9.02, 18.58], [2.88, 3.01, 18.58], [2.88, 9.02, 18.58], [0.96, 1.05, 18.58], [4.79, 10.98, 18.58], [4.79, 7.07, 18.58], [0.96, 4.96, 18.58], [5.75, 0.03, 20.21], [0.0, 6.05, 20.21], [3.85, 3.02, 20.22], [1.9, 9.03, 20.21], [0.01, 2.97, 20.25], [5.74, 8.98, 20.25], [3.83, 1.05, 20.21], [1.9, 10.99, 20.26], [1.92, 7.07, 20.21], [3.85, 4.98, 20.26], [2.88, 0.06, 21.9], [2.87, 6.08, 21.9], [0.97, 2.99, 21.92], [4.78, 9.0, 21.92], [2.88, 2.94, 21.88], [2.87, 8.95, 21.88], [0.93, 1.03, 21.97], [4.74, 10.96, 21.79], [4.82, 7.05, 21.97], [1.02, 4.94, 21.79], [0.01, 11.77, 23.45], [5.74, 5.76, 23.45], [3.94, 2.99, 23.45], [1.81, 9.01, 23.45], [0.06, 3.24, 23.58], [5.69, 9.25, 23.58], [3.97, 1.04, 23.52], [2.0, 10.97, 23.55], [1.78, 7.05, 23.52], [3.75, 4.96, 23.55], [0.0, 8.96, 44.03], [2.88, 8.96, 44.32], [2.87, 8.97, 41.39], [5.74, 8.96, 41.22], [5.75, 8.96, 38.28], [2.87, 8.96, 38.28], [2.87, 8.96, 35.25], [5.75, 8.96, 35.25], [5.75, 8.96, 32.23], [2.87, 8.96, 32.23], [2.82, 8.96, 29.31], [5.71, 8.95, 29.19], [5.48, 8.97, 25.47], [2.8, 8.95, 26.06], [0.0, 2.95, 44.03], [2.88, 2.94, 44.32], [2.87, 2.95, 41.39], [5.74, 2.94, 41.22], [5.75, 2.94, 38.28], [2.87, 2.94, 38.28], [2.87, 2.94, 35.25], [5.75, 2.94, 35.25], [5.75, 2.94, 32.23], [2.87, 2.94, 32.23], [2.92, 2.94, 29.31], [0.03, 2.94, 29.19], [0.27, 2.96, 25.47], [2.95, 2.94, 26.06], [2.88, 11.97, 44.03], [0.0, 11.96, 44.32], [5.74, 11.97, 41.39], [2.87, 11.96, 41.22], [2.87, 11.96, 38.28], [5.75, 11.96, 38.28], [5.75, 11.96, 35.25], [2.87, 11.96, 35.25], [2.87, 11.96, 32.23], [5.75, 11.96, 32.23], [5.75, 11.95, 29.37], [2.87, 11.96, 29.26], [2.94, 0.04, 24.88], [5.75, 11.98, 26.26], [2.88, 5.96, 44.03], [0.0, 5.95, 44.32], [5.74, 5.96, 41.39], [2.87, 5.95, 41.22], [2.87, 5.95, 38.28], [5.75, 5.95, 38.28], [5.75, 5.95, 35.25], [2.87, 5.95, 35.25], [2.87, 5.95, 32.23], [5.75, 5.95, 32.23], [5.75, 5.94, 29.37], [2.87, 5.95, 29.25], [2.81, 6.05, 24.88], [5.75, 5.97, 26.26]], "relaxed_positions_A": [[5.73, 11.67, 7.09], [0.03, 5.65, 7.09], [4.19, 2.96, 7.16], [1.57, 8.97, 7.16], [0.24, 3.33, 6.99], [5.51, 9.35, 6.99], [4.14, 1.07, 6.93], [1.91, 10.85, 6.89], [1.61, 7.08, 6.93], [3.85, 4.84, 6.88], [2.87, 0.06, 8.51], [2.88, 6.08, 8.51], [1.09, 2.98, 8.62], [4.67, 9.0, 8.62], [2.98, 2.9, 8.63], [2.77, 8.91, 8.63], [0.97, 1.01, 8.53], [4.65, 10.97, 8.79], [4.79, 7.02, 8.53], [1.11, 4.96, 8.79], [5.74, 0.05, 10.3], [0.01, 6.07, 10.3], [3.88, 3.02, 10.31], [1.87, 9.03, 10.31], [0.05, 2.94, 10.25], [5.7, 8.95, 10.25], [3.82, 1.06, 10.3], [1.88, 10.99, 10.25], [1.93, 7.07, 10.3], [3.88, 4.97, 10.25], [2.88, 0.0, 11.93], [2.88, 6.01, 11.93], [0.96, 3.01, 11.93], [4.79, 9.02, 11.93], [2.88, 3.01, 11.93], [2.88, 9.02, 11.93], [0.96, 1.05, 11.93], [4.79, 10.98, 11.93], [4.79, 7.07, 11.93], [0.96, 4.96, 11.93], [5.75, 0.0, 13.6], [5.75, 6.01, 13.6], [3.84, 3.01, 13.6], [1.92, 9.02, 13.6], [5.75, 3.01, 13.6], [5.75, 9.02, 13.6], [3.84, 1.05, 13.6], [1.92, 10.98, 13.6], [1.92, 7.07, 13.6], [3.84, 4.96, 13.6], [2.88, 0.0, 15.26], [2.88, 6.01, 15.26], [0.96, 3.01, 15.26], [4.79, 9.02, 15.26], [2.88, 3.01, 15.26], [2.88, 9.02, 15.26], [0.96, 1.05, 15.26], [4.79, 10.98, 15.26], [4.79, 7.07, 15.26], [0.96, 4.96, 15.26], [5.75, 0.0, 16.92], [5.75, 6.01, 16.92], [3.84, 3.01, 16.92], [1.92, 9.02, 16.92], [5.75, 3.01, 16.92], [5.75, 9.02, 16.92], [3.84, 1.05, 16.92], [1.92, 10.98, 16.92], [1.92, 7.07, 16.92], [3.84, 4.96, 16.92], [2.88, 0.0, 18.58], [2.88, 6.01, 18.58], [0.96, 3.01, 18.58], [4.79, 9.02, 18.58], [2.88, 3.01, 18.58], [2.88, 9.02, 18.58], [0.96, 1.05, 18.58], [4.79, 10.98, 18.58], [4.79, 7.07, 18.58], [0.96, 4.96, 18.58], [5.75, 0.03, 20.22], [0.0, 6.05, 20.22], [3.85, 3.02, 20.22], [1.9, 9.03, 20.22], [0.01, 2.96, 20.24], [5.74, 8.98, 20.24], [3.83, 1.06, 20.2], [1.9, 10.99, 20.25], [1.92, 7.07, 20.2], [3.85, 4.97, 20.25], [2.88, 0.07, 21.9], [2.87, 6.08, 21.9], [0.97, 2.99, 21.92], [4.78, 9.0, 21.92], [2.89, 2.93, 21.87], [2.87, 8.94, 21.87], [0.92, 1.04, 21.96], [4.74, 10.95, 21.79], [4.83, 7.05, 21.96], [1.01, 4.94, 21.79], [0.01, 11.77, 23.45], [5.74, 5.76, 23.45], [3.94, 2.99, 23.45], [1.81, 9.01, 23.46], [0.06, 3.24, 23.57], [5.69, 9.25, 23.57], [3.97, 1.04, 23.52], [2.0, 10.97, 23.54], [1.78, 7.05, 23.52], [3.75, 4.95, 23.54], [0.0, 8.96, 44.1], [2.88, 8.95, 44.39], [2.87, 8.96, 41.46], [5.74, 8.95, 41.29], [5.75, 8.95, 38.35], [2.87, 8.95, 38.35], [2.87, 8.95, 35.32], [5.75, 8.95, 35.32], [5.75, 8.95, 32.3], [2.87, 8.95, 32.3], [2.85, 8.95, 29.42], [5.73, 8.95, 29.21], [5.46, 8.96, 25.44], [2.8, 8.95, 26.05], [0.0, 2.95, 44.1], [2.88, 2.94, 44.39], [2.87, 2.95, 41.46], [5.74, 2.94, 41.29], [5.75, 2.94, 38.35], [2.87, 2.94, 38.35], [2.87, 2.94, 35.32], [5.75, 2.94, 35.32], [5.75, 2.94, 32.3], [2.87, 2.94, 32.3], [2.89, 2.94, 29.42], [0.02, 2.94, 29.21], [0.29, 2.95, 25.44], [2.95, 2.94, 26.05], [2.88, 11.97, 44.1], [0.0, 11.96, 44.39], [5.74, 11.97, 41.46], [2.87, 11.96, 41.29], [2.87, 11.96, 38.35], [5.75, 11.96, 38.35], [5.75, 11.96, 35.32], [2.87, 11.96, 35.32], [2.87, 11.96, 32.3], [5.75, 11.96, 32.3], [5.75, 11.95, 29.48], [2.87, 11.96, 29.28], [2.93, 0.04, 24.88], [5.76, 11.99, 26.26], [2.88, 5.95, 44.1], [0.0, 5.95, 44.39], [5.74, 5.96, 41.46], [2.87, 5.95, 41.29], [2.87, 5.95, 38.35], [5.75, 5.95, 38.35], [5.75, 5.95, 35.32], [2.87, 5.95, 35.32], [2.87, 5.95, 32.3], [5.75, 5.95, 32.3], [5.75, 5.93, 29.48], [2.87, 5.94, 29.28], [2.82, 6.05, 24.88], [5.74, 5.98, 26.26]], "largest_force_eV_per_A": 0.074}, "notes_on_the_results": {"warnings": ["The joined cell has rearranged, moving an atom of Li in LiI by 1.4 Å, and another search could end elsewhere."]}, "run_times": ["structure search with the learned potential PET-MAD and D3 (166 atoms): 512 s on 16 vCPUs (AMD EPYC).", "r²SCAN+rVV10 potentials and edges of a bulk crystal in our DFT code, 2 runs (2 to 10 atoms): 4 to 6 s each on 16 vCPUs (AMD EPYC).", "HSE06 band edges of a bulk crystal in our DFT code, 2 runs (2 to 10 atoms): 6 to 8 s each on 16 vCPUs (AMD EPYC).", "r²SCAN+rVV10 relaxation of a slab in our DFT code, 3 runs (56 to 166 atoms): 36 to 409 s each on 16 vCPUs (AMD EPYC).", "r²SCAN+rVV10 single point of a slab in our DFT code, 3 runs (56 to 166 atoms): 35 to 178 s each on 16 vCPUs (AMD EPYC)."]}